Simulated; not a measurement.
{"property": "local vibrational modes of a defect", "host": "monoclinic ZrO₂", "formula": "ZrO2", "defect": "C on a site of O paired with La on a site of Zr", "symbol": "C_O–La_Zr", "charge": "0", "space_group_of_the_host": "P2_1/c", "series": ["Local modes of C on a site of O paired with another defect, in monoclinic ZrO₂", "Local modes of C_O–La_Zr in monoclinic ZrO₂, by charge", "Local modes of C_O–La_Zr(0) across hosts"], "method": "Every value is calculated by DFT, and not measured, in the plane-wave PAW program VASP 6.6.1, and is in the meta-GGA r²SCAN unless it's under another method's name. The cell has 72 sites, on the lattice of r²SCAN in our DFT code, with one mean-value k-point, a cutoff of 500 eV and the PAW files C_GW_new, La_GW, O_GW_new and Zr_sv_GW. Each run began with a rough one in PBEsol. The form and spin that it starts from were the lowest at this charge in HSE06, in a search of many sites, shapes and spins in our DFT code, on an earlier build, in which this charge is stable for some Fermi levels. That leaves out states whose carrier spreads into the host's bands. Such a search misses a lower form in about 4% of cases. r²SCAN relaxed that start, and moved the light atom (C#1) by ±0.02 Å along three axes. The other force constants began as the perfect supercell's in r²SCAN, with guessed springs for new bonds. Those that a local mode needs were then calculated, by further moves along it, until at least 95% of it lay along calculated moves. That analysis is by our own code. To compare methods, the screened hybrid HSE06 and the GGAs PBEsol and RPBE were each set to relax the defect in that cell, and to move it there along the highest of those modes, up to three (only the highest of a degenerate set), allowing for a small change in their shape. All keep that one lattice. Each method's own would change its values. There is no dispersion term, spin–orbit coupling, temperature or zero-point expansion of the lattice.", "lab_check": "For modes of heavier atoms, r²SCAN passed a check against 45 measured lines in semiconductors, with none in an oxide. It found no mode for one. Its harmonic values of the rest were 2.0% off on average and 9% at worst, and its changes between defects in one host were 8% off, with the right sign in 269 of the 270 that were over 3%. HSE06 was about 2% off, and PBEsol and RPBE 3 to 4% too low. Over both H and heavier atoms, 45 isotope shifts were 4.6% off. Most of the measured lines were read in abstracts, reviews and tables, and no mode in a gap of the host's bands was among them.", "known_error": "In 95 defects in oxides, nitrides and other crystals with wide gaps, a cell of about twice this size changed local modes by 0.5% on average and 2.6% at most, but for one that relaxed otherwise. A 2×2×2 k-mesh changed those of about 120 defects by 0.2% on average and 3% at most. Harder PAW files at 950 eV changed 115 defects' modes by 0.5% on average and 7% at most. Moving every atom changed three defects' by at most 0.2%. A mode near a band's edge can count as local in one cell and not in another, and one can be missed if it's weakly localised, above all in a gap, or if it lies mostly on a displaced neighbour. Under 1,000 cm⁻¹ HSE06's values, which come from its forces, are now and then rough. ", "definitions": "A local mode here lies outside the perfect crystal's phonon bands (over 1% above their top, or in a gap and 2.5% clear of them), and has at least 30% of its kinetic energy on the light atoms and their neighbours. The defect's other atoms may have modes of their own, which are given apart, and only where they were calculated and lie over 2% above the bands. The point group is that of the atoms within about 3 Å of the defect, to 0.05 Å. Modes that it makes degenerate are given as one, at their mean, since the cell's shape and its k-points can split them, and can lower the point group too. Wavenumbers are harmonic unless they're called anharmonic, and are for each element's commonest isotope. Whether a mode shows in infrared absorption or Raman scattering isn't calculated. A light atom's force constants and own wavenumbers are with every other atom held, along its three principal axes, and aren't lines of a spectrum. Its quartiles are those of the wavenumbers among which its kinetic energy along that axis is shared once all atoms move. Inside the host's bands these are rough, since they rest mostly on the perfect crystal's force constants, and are no sharp lines. A small v is a vacancy.", "structure_in_r²SCAN": {"shape": "One C lies 0.87 Å from a 4-fold site of O, with 1 O at 1.39 Å, 3 Zr at 2.14 to 2.51 Å and 1 La at 2.57 Å. One La lies on a 7-fold site of Zr, with 6 O at 2.24 to 2.46 Å and 1 C at 2.57 Å. Those two atoms are 2.57 Å apart.", "point_group": "C1", "atoms_Å": {"C#1": "0.000 0.000 0.000", "O#2": "-1.220 -0.332 -0.590", "Zr#3": "-0.913 -1.162 1.550", "Zr#4": "-0.323 1.450 -1.576", "Zr#5": "1.836 -1.439 -0.919", "La#6": "1.444 1.443 1.555", "O#7": "-2.600 -2.079 0.980"}, "largest_force_left_eV/Å": 0.01}, "electrons_in_r²SCAN": {"net_spin_μB": 1, "moments_in_the_atoms'_spheres_μB": {"C#1": 0.34, "O#2": 0.16}, "least_gap_within_one_spin_at_the_k_point_eV": 1.95, "energies_of_other_net_spins_above_it_unrelaxed_eV": {"3 μB": 3.31}}, "top_of_the_host's_phonon_bands_in_r²SCAN": "806 cm⁻¹, from the force constants of a perfect cell of 144 sites. Those lack the long-range field of the longest longitudinal optical waves, which may lie higher, or in a gap. Without that field a gap among the optical bands can also close, and a mode in it then isn't listed.", "local_modes": [{"r²SCAN_wavenumber_cm⁻¹": 1051, "degeneracy": 1, "lies": "30% above the host's phonon bands", "motion": "It mainly stretches O#2–C#1.", "shares_of_its_kinetic_energy": {"C#1": 0.57, "O#2": 0.42}, "moves_for_a_longest_of_1": {"C#1": "0.87 0.28 0.41", "O#2": "-0.64 -0.22 -0.30"}, "changes_of_bonds_with_those_moves": {"C#1–O#2": 1.74, "C#1–Zr#3": 0.23, "C#1–Zr#4": 0.25, "C#1–Zr#5": -0.33, "C#1–La#6": -0.9}, "isotopes_in_r²SCAN": [{"change": "¹³C in place of ¹²C at C#1", "wavenumber_cm⁻¹": 1028, "shift_cm⁻¹": -23.4}, {"change": "¹⁸O in place of ¹⁶O at O#2", "wavenumber_cm⁻¹": 1027, "shift_cm⁻¹": -24.6}], "by_method_cm⁻¹": {"r²SCAN": 1051, "HSE06": 1106, "PBEsol": 1063, "RPBE": 1036}, "methods'_range_as_%_of_their_mean": 6.6}, {"r²SCAN_wavenumber_cm⁻¹": 817, "degeneracy": 1, "lies": "1% above the host's phonon bands, but so near them that the longest longitudinal optical waves, which the cell lacks, may reach it", "motion": "C#1 moves to and fro between Zr#3 and Zr#4, lengthening one distance as it shortens the other: an asymmetric stretch.", "shares_of_its_kinetic_energy": {"C#1": 0.71, "O#7": 0.07, "Zr#3": 0.02}, "moves_for_a_longest_of_1": {"C#1": "0.18 0.61 -0.77", "Zr#3": "-0.01 -0.03 0.05", "Zr#4": "0.00 -0.03 0.04", "O#7": "-0.21 -0.15 -0.04"}, "changes_of_bonds_with_those_moves": {"C#1–Zr#3": 1.03, "C#1–Zr#4": -1.0}, "isotopes_in_r²SCAN": [{"change": "¹³C in place of ¹²C at C#1", "no_value": "It then mixes with other modes, or no longer counts as local."}], "by_method_cm⁻¹": {"r²SCAN": 817, "HSE06": 818, "PBEsol": 796, "RPBE": 802}, "methods'_range_as_%_of_their_mean": 2.8}], "light_atoms_in_r²SCAN": [{"atom": "C#1", "neighbours_Å": {"O#2": 1.395, "Zr#3": 2.142, "Zr#4": 2.165, "Zr#5": 2.508, "La#6": 2.567}, "principal_axes": [{"axis": "0.88 0.32 0.36", "force_constant_eV/Å²": 30.1, "own_wavenumber_cm⁻¹": 826, "quartiles_cm⁻¹": [320, 1050, 1050]}, {"axis": "-0.11 -0.59 0.80", "force_constant_eV/Å²": 25.9, "own_wavenumber_cm⁻¹": 766, "quartiles_cm⁻¹": [780, 820, 820]}, {"axis": "-0.47 0.74 0.48", "force_constant_eV/Å²": 8.17, "own_wavenumber_cm⁻¹": 430, "quartiles_cm⁻¹": [340, 430, 480]}]}], "bonds_by_method_Å": {"C#1–O#2": {"r²SCAN": 1.395, "HSE06": 1.382, "PBEsol": 1.388, "RPBE": 1.4}}, "host_crystal": {"primitive_cell_Å": ["5.1534 0.0000 -0.0098", "0.0000 5.2249 0.0000", "-0.8617 0.0000 5.2606"], "supercell_matrices": {"72 sites": [[-1, 1, 1], [-1, -1, 1], [1, 0, 2]]}}, "run_times": ["r²SCAN relaxation, force constants and local modes, in VASP, in the small cell (72 atoms): 3,917 s on 16 vCPUs (Intel Xeon).", "HSE06 relaxation and displacements, in VASP, in the small cell (72 atoms): 17,087 s on 32 vCPUs (AMD EPYC).", "PBEsol relaxation and displacements, in VASP, in the small cell (72 atoms): 3,267 s on 16 vCPUs (AMD EPYC).", "RPBE relaxation and displacements, in VASP, in the small cell (72 atoms): 1,571 s on 16 vCPUs (AMD EPYC).", "r²SCAN single point at another spin, in VASP, in the small cell (72 atoms): 272 s on 16 vCPUs (AMD EPYC)."]}